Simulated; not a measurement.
{"property": "energy of slip along a plane", "host": "Os", "host_structure": "hcp", "slip": "slip by 1/3[1 -1 0 0] on (0 0 0 1)", "series": ["The slip by 1/3[1 -1 0 0] on (0 0 0 1) in hcp crystals", "Slip in hcp Os"], "definition": "It's the generalised stacking-fault energy: the excess over the perfect crystal, for each unit of area, as the crystal above a plane slips on that below. Its highest value is the unstable fault energy, and isn't a dislocation's Peierls barrier. On the straight path the atoms and the cell relax only along the normal. No atom relaxes along the vector, and the plane keeps its smallest cell, so a lower route may exist.", "method": "r²SCAN, with plane waves and PAW, in a leaning periodic cell of 10 atoms with no vacuum, and one slip plane in its 22 Å. The learned potential PET-MAD mapped 77 shifts, up to 0.6 Å to either side of the straight path. It found no route over 4% lower, and r²SCAN's top fell by under 2% when it was shaken and freed sideways. The plane waves faded out smoothly about a cutoff of 540 eV, with Gaussian smearing of 0.2 eV, and energies are taken to zero width. It was relaxed on 17×17×2 k-points, and its energy is on 31×31×4. The DFT code's search for lower electronic states ran on each final structure, and included magnetic ones. PBEsol, RPBE and LDA repeated the highest points and the end as single points on r²SCAN's structures, at 330, 330 and 330 eV. The structures were scaled by 0.997 for PBEsol, 1.010 for RPBE and 0.992 for LDA, which brings the pure host to that functional's own volume. There is no spin–orbit coupling, and no vibration or temperature. Neighbours are listed out to 3.26 Å, or to 1.22 times the nearest one's distance if that is more.", "known_errors": "The energy of slip hasn't been checked against measurements. Cells half as long again moved six curves' tops by 0.3% on average. A search on a wider grid, with about four times the points, found no lower unbroken path for any of 20 curves drawn at random.", "geometry_r2SCAN": {"vector_in_the_printed_cells_ang": [0.0, 1.581, 0.0], "its_length_ang": 1.581, "gap_between_the_atomic_planes_ang": 2.159}, "straight_path": {"highest_energy_mJ_per_m2": {"r2SCAN": 1365, "PBEsol": 1355, "RPBE": 1226, "LDA": 1381}, "agreement": "The methods agree on the sign. They span 155, or 12% of their mean size.", "its_share_of_the_vector": 0.55, "steepest_slope_r2SCAN_GPa": 25.64, "curve_r2SCAN": {"share_of_the_vector": [0.1, 0.2, 0.3, 0.4, 0.5, 0.55, 0.6, 0.7, 0.8, 0.9, 1.0], "energy_mJ_per_m2": [140, 484, 880, 1189, 1346, 1365, 1348, 1231, 1051, 890, 825], "restoring_stress_GPa": [16.66, 24.89, 23.25, 14.97, 4.78, 0.03, -4.13, -10.15, -11.7, -7.92, 0.0], "expansion_along_the_normal_ang": [0.01, 0.03, 0.07, 0.1, 0.12, 0.13, 0.13, 0.12, 0.1, 0.09, 0.08], "shortest_distance_across_the_plane_ang": ["Os–Os 2.65", "Os–Os 2.65", "Os–Os 2.67", "Os–Os 2.69", "Os–Os 2.71", "Os–Os 2.72", "Os–Os 2.72", "Os–Os 2.72", "Os–Os 2.71", "Os–Os 2.72", "Os–Os 2.75"]}, "at_the_highest_point_r2SCAN": {"on_the_coarser_mesh_mJ_per_m2": 1361, "nearest_inequivalent_atoms": [{"element": "Os", "height_ang": -5.45, "neighbours_ang": "3 Os at 2.667, 3 Os at 2.688, 6 Os at 2.738", "bader_charge_e": -0.01}, {"element": "Os", "height_ang": -3.3, "neighbours_ang": "3 Os at 2.650, 3 Os at 2.667, 6 Os at 2.738", "bader_charge_e": 0.03}, {"element": "Os", "height_ang": -1.17, "neighbours_ang": "3 Os at 2.650, 2 Os at 2.719, 6 Os at 2.738", "bader_charge_e": -0.02}], "cell_ang": [[2.738, 0.0, 0.0], [1.369, 2.371, 0.0], [0.0, 0.869, 21.714]], "atoms_ang": ["Os 1.369 0.790 1.000", "Os 2.738 1.581 3.174", "Os 1.369 0.790 5.322", "Os 2.738 1.581 7.449", "Os 1.369 1.660 9.796", "Os 2.738 2.450 11.923", "Os 1.369 1.660 14.071", "Os 2.738 2.450 16.245", "Os 1.369 1.660 18.404", "Os 2.738 2.450 20.555"]}}, "energy_at_the_straight_path's_end_mJ_per_m2": {"r2SCAN": 825, "PBEsol": 792, "RPBE": 730, "LDA": 806}, "perfect_crystal_r2SCAN": {"space_group": "P6_3/mmc (194)", "unstrained_cell_to_which_the_indices_refer": {"a_ang": 2.738, "b_ang": 2.738, "c_ang": 4.318, "alpha": 90.0, "beta": 90.0, "gamma": 120.0}, "bulk_modulus_at_fixed_shape_and_sites_GPa": 427, "atoms": [{"element": "Os", "neighbours_ang": "6 Os at 2.676, 6 Os at 2.738", "bader_charge_e": 0.0}]}, "run_times": ["r²SCAN relaxation of the perfect crystal, in the DFT code (2 atoms): 24 s on 8 vCPUs (AMD EPYC).", "a search of paths of slip on the learned potential PET-MAD (6 atoms): 15 s on 16 vCPUs (AMD EPYC).", "r²SCAN single points of the perfect crystal, in the DFT code (10 atoms): 81 s on 8 vCPUs (AMD EPYC).", "r²SCAN relaxations and single points along a slip, in the DFT code, 2 runs (10 atoms): 686 to 1,372 s each on 16 vCPUs (AMD EPYC, Intel Xeon).", "r²SCAN relaxations and single points along a slip, in the DFT code, in which at least one calculation stopped for want of memory (10 atoms): 1,312 s on 16 vCPUs (Intel Xeon).", "PBEsol search for the perfect crystal's volume, in the DFT code (2 atoms): 12 s on 8 vCPUs (AMD EPYC).", "PBEsol single points on r²SCAN's structures, in the DFT code (10 atoms): 266 s on 16 vCPUs (Intel Xeon).", "RPBE search for the perfect crystal's volume, in the DFT code (2 atoms): 15 s on 8 vCPUs (AMD EPYC).", "RPBE single points on r²SCAN's structures, in the DFT code (10 atoms): 103 s on 16 vCPUs (AMD EPYC).", "LDA search for the perfect crystal's volume, in the DFT code (2 atoms): 12 s on 8 vCPUs (AMD EPYC).", "LDA single points on r²SCAN's structures, in the DFT code (10 atoms): 137 s on 16 vCPUs (AMD EPYC 9755)."]}